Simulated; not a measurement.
{"material": "Cmcm AgCuS(100) on C2/c LaNbO₄(22-1)", "family": "junctions of semiconductors and insulators", "design": {"substrate": "LaNbO4", "film": "AgCuS", "fit": 1}, "method": "One abrupt interface between two stoichiometric slabs in vacuum, at 0 K, with the film strained to the substrate. Indices are on the axes of each space group's standard setting. Each crystal was relaxed beforehand in r²SCAN+rVV10 in VASP. The learned potential PET-MAD ranked its faces and endings, and with D3 chose the arrangement, and but for magnetic metals and some other magnets set the film's thinning and inner displacements and each slab's far face, which DFT holds as they are. r²SCAN+rVV10 in our DFT code (PAW, 480 eV, dipole correction) relaxed up to 6 Å on each side of the interface, and the same atoms of each slab alone, for up to three pairs of endings. The values are those of the pair with the highest work of separation less the cost of its two cuts, which is the potential's less what the bare slabs gain in DFT. Band edges are those of the unstrained bulk crystals in HSE06, plus any spin–orbit shift from r²SCAN in VASP, lined up by the atoms' potentials in each slab's middle, and followed to the interface along any field there.", "check_against_measurements": {"summary": "The valence offsets were compared with published measurements on 103 pairs, whatever face was measured, and the conduction offsets on 40, many of them derived from measured gaps. They were 0.91 and 0.93 eV off (root mean square). Half of the valence offsets were within 0.38 eV, but 19 missed by over 1 eV, and the worst by 3.9 eV. Sorted afterwards, those with a face that is said to be made neutral by a partly filled plane, or with a warning of a field, did no better than predicting no change, and those with a gap of over 6 eV were about 1.2 eV off. The work and the dipole are unchecked. About a fifth of the library was added after this comparison: most of its magnets, ordered alloys and semimetals, every crystal of over 24 atoms, and those with Pr, Nd or a noble gas.", "properties": {"valence offset": {"bar": "missed, with a mean error in a change of 0.92 eV, against a bar of 0.35 and 1.76 for predicting no change", "least_change_taken_as_resolved": "0.95 eV"}, "conduction offset": {"bar": "missed, with a mean error in a change of 0.70 eV, against a bar of 0.35 and 1.42 for predicting no change", "least_change_taken_as_resolved": "0.95 eV"}}}, "known_limit": "Our DFT code often warns that a k-mesh, which is shifted off Γ, lacks the crystal's symmetry. For 107 bulk crystals with that warning, the HSE06 gaps were within 0.1 eV of VASP's. Its effect on the slabs is untested.", "warnings": ["Nothing tests how far the two crystals would react in time, or whether this interface could be grown. Other faces, endings or oxygen contents can give very different values."], "caution": "Some of these results are doubtful; see the notes after them.", "substrate": {"formula": "LaNbO4", "space_group": "C2/c", "lattice_lengths_A": [7.321, 11.467, 5.193], "face": "(22-1)", "cells_in_the_ending": 1, "outer_planes_before_relaxing": "O, O₃ at 1.1 Å, La₂Nb₂ at 1.7 Å, O₃ at 2.3 Å (the cut goes through a plane of O₂, and leaves it partly filled, with O)", "on_the_relaxed_bare_face": "each element's outermost atom lies at a depth of 0.0 Å for O, 1.6 Å for Nb and 1.7 Å for La", "hse06_gap_eV": 5.26, "r2scan_rvv10_gap_without_spin_orbit_coupling_eV": 4.21, "spin_orbit_coupling_included": true, "bare_ionisation_energy_eV": 7.67, "bare_electron_affinity_eV": 2.41}, "film": {"formula": "AgCuS", "space_group": "Cmcm", "lattice_lengths_A": [3.934, 6.718, 8.112], "face": "(100)", "cells_in_the_ending": 1, "outer_planes_before_relaxing": "Ag₂Cu₂S₂, Ag₂Cu₂S₂ at 2.0 Å", "on_the_relaxed_bare_face": "each element's outermost atom lies at a depth of 0.0 Å for S, 0.6 Å for Ag and 1.0 Å for Cu", "note": "The lattice lengths are the unstrained crystal's, and the bare levels the strained film's.", "hse06_gap_eV": 1.13, "r2scan_rvv10_gap_without_spin_orbit_coupling_eV": 0.47, "spin_orbit_coupling_included": true, "bare_ionisation_energy_eV": 5.37, "bare_electron_affinity_eV": 4.24}, "fit": "1 cell of AgCuS(100) on 1 of LaNbO₄(22-1), with [010] along [1-10], in 53.6 Å² and 144 atoms; the film is strained by +1.9% and −3.6% in the plane and +0.2% along its normal", "values": {"valence_offset_eV": 2.51, "conduction_offset_eV": -1.62, "work_of_separation_J_per_m2": 0.8, "shortest_distance_across_A": 1.94, "interface_dipole_eV": 0.2, "alignment": "straddling (type I), with the lower conduction edge in AgCuS and the higher valence edge in AgCuS"}, "standard_errors": {}, "definitions": {"valence_offset_eV": "The film's valence edge less the substrate's.", "conduction_offset_eV": "The film's conduction edge less the substrate's.", "work_of_separation_J_per_m2": "The energy to part the interface into two relaxed slabs, with the film still strained.", "shortest_distance_across_A": "The shortest distance between an atom of the substrate and one of the film.", "interface_dipole_eV": "How far joining raises the film's levels against the substrate's, from where a common vacuum level puts them."}, "search": ["the learned potential PET-MAD, with D3's dispersion, relaxed 32 placings, and has a work of separation of 0.87 J/m² for this one", "LaNbO₄ ends, before relaxing and in one cell of its face, in O, O₃ at 1.1 Å, La₂Nb₂ at 1.7 Å, O₃ at 2.3 Å (the cut goes through a plane of O₂, and leaves it partly filled, with O)", "AgCuS ends, before relaxing and in one cell of its face, in Ag₂Cu₂S₂, Ag₂Cu₂S₂ at 2.0 Å"], "other_endings": [], "bonding": "shortest distance across 1.94 Å (Cu–O, the film's atom first); contacts within 1.17 times their covalent radii and 0.7 Å of both atoms' shortest: Cu–O 3.7 per nm² at 1.94–2.03 Å, S–Nb 1.9 per nm² at 2.87 Å, S–La 3.7 per nm² at 3.01–3.40 Å", "structure": {"cell_A": [[6.802, 0.0, 0.0], [-0.288, 7.874, 0.0], [0.0, 0.0, 56.0]], "symbols": "O O O O Nb La La Nb O O O O O O O O Nb La La Nb O O O O O O O O Nb La La Nb O O O O O O O O Nb La La Nb O O O O O O O O Nb La La Nb O O O O O O O O Nb La La Nb O O O O Ag Ag Cu Cu S S Ag Ag Cu Cu S S Ag Ag Cu Cu S S Ag Ag Cu Cu S S Ag Ag Cu Cu S S Ag Ag Cu Cu S S Ag Ag Cu Cu S S Ag Ag Cu Cu S S Ag Ag Cu Cu S S Ag Ag Cu Cu S S Ag Ag Cu Cu S S Ag Ag Cu Cu S S", "substrate_atoms": 72, "positions_from_the_learned_potential_A": [[1.87, 7.77, 7.13], [0.3, 2.49, 8.04], [4.85, 0.4, 8.21], [4.54, 3.75, 8.36], [5.47, 2.11, 8.73], [2.17, 3.86, 8.82], [5.45, 6.08, 8.85], [2.24, 7.87, 8.82], [3.09, 6.15, 9.22], [2.92, 1.81, 9.49], [0.5, 7.46, 9.52], [0.18, 4.46, 10.12], [5.69, 1.82, 10.56], [5.03, 6.43, 11.1], [2.73, 4.32, 11.15], [2.5, 7.76, 11.48], [3.3, 6.07, 11.73], [0.31, 0.21, 11.81], [3.7, 2.14, 11.91], [0.37, 4.14, 11.95], [1.19, 2.46, 12.33], [0.95, 5.86, 12.53], [5.45, 3.86, 12.55], [5.13, 0.62, 13.24], [3.54, 5.84, 13.54], [3.21, 2.64, 14.23], [0.92, 0.58, 14.25], [0.65, 4.03, 14.48], [1.48, 2.33, 14.8], [4.97, 4.3, 14.91], [1.59, 6.27, 14.96], [5.37, 0.37, 15.07], [5.9, 6.55, 15.39], [5.92, 2.12, 15.62], [3.63, 0.06, 15.63], [3.02, 4.73, 16.33], [1.71, 2.08, 16.62], [1.1, 6.76, 17.31], [5.61, 4.69, 17.33], [5.63, 0.27, 17.56], [6.17, 6.44, 17.88], [3.14, 0.54, 17.99], [6.56, 2.51, 18.04], [3.25, 4.49, 18.15], [4.07, 2.79, 18.47], [3.81, 6.24, 18.7], [1.52, 4.17, 18.71], [1.19, 0.97, 19.41], [6.4, 6.2, 19.7], [6.06, 2.96, 20.39], [3.78, 0.94, 20.41], [3.53, 4.37, 20.59], [4.33, 2.68, 20.98], [1.01, 4.65, 21.06], [4.44, 6.6, 21.16], [1.46, 0.76, 21.22], [1.94, 6.92, 21.55], [2.02, 2.51, 21.75], [6.51, 0.41, 21.77], [5.83, 4.99, 22.4], [4.52, 2.37, 22.81], [3.92, 7.22, 23.47], [1.86, 5.0, 23.38], [1.73, 0.72, 23.68], [2.14, 6.8, 24.01], [6.09, 0.83, 24.06], [2.62, 2.96, 24.2], [6.07, 4.76, 24.26], [0.19, 3.07, 24.4], [-0.04, 6.56, 24.46], [4.4, 4.45, 24.88], [2.41, 6.66, 25.82], [2.17, 2.95, 48.28], [1.92, 6.87, 48.23], [5.8, 0.88, 47.89], [5.26, 4.89, 47.93], [0.91, 0.97, 48.86], [3.33, 4.99, 48.87], [4.82, 2.87, 46.33], [6.03, 6.81, 46.25], [1.28, 0.99, 46.65], [3.03, 4.95, 46.66], [4.15, 0.52, 46.54], [0.1, 4.49, 46.58], [2.24, 2.89, 44.86], [1.86, 6.79, 44.85], [5.24, 0.8, 44.58], [5.85, 4.72, 44.59], [0.75, 0.97, 44.5], [3.53, 4.96, 44.5], [5.54, 2.77, 42.61], [5.4, 6.71, 42.6], [1.89, 0.79, 42.61], [2.39, 4.75, 42.61], [4.18, 0.77, 42.61], [0.1, 4.77, 42.61], [2.14, 2.77, 40.64], [2.0, 6.71, 40.63], [5.29, 0.79, 40.64], [5.79, 4.75, 40.64], [0.78, 0.77, 40.64], [3.5, 4.77, 40.64], [5.54, 2.77, 38.67], [5.4, 6.71, 38.66], [1.89, 0.79, 38.66], [2.39, 4.75, 38.66], [4.18, 0.77, 38.66], [0.1, 4.77, 38.66], [2.14, 2.77, 36.69], [2.0, 6.71, 36.69], [5.29, 0.79, 36.69], [5.79, 4.75, 36.69], [0.78, 0.77, 36.69], [3.5, 4.77, 36.69], [5.54, 2.77, 34.72], [5.4, 6.71, 34.72], [1.89, 0.79, 34.72], [2.39, 4.75, 34.72], [4.18, 0.77, 34.72], [0.1, 4.77, 34.72], [2.14, 2.77, 32.75], [2.0, 6.71, 32.75], [5.29, 0.79, 32.75], [5.79, 4.75, 32.75], [0.78, 0.77, 32.75], [3.5, 4.77, 32.75], [5.83, 2.72, 30.64], [5.45, 7.01, 30.56], [1.26, 0.92, 30.63], [2.34, 4.63, 30.8], [4.05, 1.0, 30.89], [0.1, 4.94, 30.85], [2.13, 2.69, 28.58], [2.56, 6.91, 29.54], [4.46, 1.11, 28.74], [5.77, 4.87, 28.92], [0.82, 0.57, 28.51], [3.53, 4.66, 28.88], [6.32, 2.64, 27.54], [5.14, 6.82, 27.15], [2.53, 0.29, 27.15], [2.2, 5.34, 27.29], [4.48, 1.22, 26.53], [0.03, 4.94, 26.95]], "relaxed_positions_A": [[1.87, 7.77, 7.13], [0.3, 2.49, 8.04], [4.85, 0.4, 8.21], [4.54, 3.75, 8.36], [5.47, 2.11, 8.73], [2.17, 3.86, 8.82], [5.45, 6.08, 8.85], [2.24, 7.87, 8.82], [3.09, 6.15, 9.22], [2.92, 1.81, 9.49], [0.5, 7.46, 9.52], [0.18, 4.46, 10.12], [5.69, 1.82, 10.56], [5.03, 6.43, 11.1], [2.73, 4.32, 11.15], [2.5, 7.76, 11.48], [3.3, 6.07, 11.73], [0.31, 0.21, 11.81], [3.7, 2.14, 11.91], [0.37, 4.14, 11.95], [1.19, 2.46, 12.33], [0.95, 5.86, 12.53], [5.45, 3.86, 12.55], [5.13, 0.62, 13.24], [3.54, 5.84, 13.54], [3.21, 2.64, 14.23], [0.92, 0.58, 14.25], [0.65, 4.03, 14.48], [1.48, 2.33, 14.8], [4.97, 4.3, 14.91], [1.59, 6.27, 14.96], [5.37, 0.37, 15.07], [5.9, 6.55, 15.39], [5.92, 2.12, 15.62], [3.63, 0.06, 15.63], [3.02, 4.73, 16.33], [1.71, 2.08, 16.62], [1.1, 6.76, 17.31], [5.61, 4.69, 17.33], [5.63, 0.27, 17.56], [6.17, 6.44, 17.88], [3.14, 0.54, 17.99], [6.56, 2.51, 18.04], [3.25, 4.49, 18.15], [4.07, 2.79, 18.47], [3.81, 6.24, 18.7], [1.52, 4.17, 18.71], [1.19, 0.97, 19.41], [6.4, 6.2, 19.7], [6.07, 2.95, 20.41], [3.76, 0.94, 20.44], [3.54, 4.38, 20.62], [4.34, 2.68, 20.99], [1.02, 4.66, 21.06], [4.45, 6.6, 21.16], [1.47, 0.76, 21.22], [1.94, 6.91, 21.58], [2.01, 2.52, 21.77], [6.52, 0.42, 21.77], [5.85, 4.98, 22.44], [4.54, 2.39, 22.83], [3.93, 7.21, 23.48], [1.83, 5.0, 23.43], [1.74, 0.73, 23.69], [2.16, 6.82, 24.0], [6.11, 0.83, 24.06], [2.64, 2.97, 24.21], [6.1, 4.77, 24.29], [0.2, 3.07, 24.53], [-0.04, 6.57, 24.49], [4.42, 4.48, 24.91], [2.4, 6.73, 25.82], [2.13, 2.91, 48.3], [1.89, 6.83, 48.25], [5.76, 0.84, 47.91], [5.23, 4.85, 47.95], [0.87, 0.93, 48.88], [3.3, 4.95, 48.9], [4.79, 2.83, 46.35], [6.0, 6.77, 46.27], [1.24, 0.95, 46.67], [2.99, 4.91, 46.68], [4.11, 0.48, 46.57], [0.06, 4.45, 46.6], [2.21, 2.85, 44.88], [1.82, 6.75, 44.87], [5.21, 0.76, 44.61], [5.82, 4.67, 44.61], [0.71, 0.93, 44.52], [3.5, 4.92, 44.52], [5.51, 2.73, 42.63], [5.36, 6.67, 42.63], [1.86, 0.74, 42.63], [2.35, 4.71, 42.63], [4.14, 0.73, 42.63], [0.07, 4.73, 42.63], [2.11, 2.73, 40.66], [1.96, 6.67, 40.66], [5.26, 0.74, 40.66], [5.75, 4.71, 40.66], [0.74, 0.73, 40.66], [3.47, 4.73, 40.66], [5.51, 2.73, 38.69], [5.36, 6.67, 38.69], [1.86, 0.74, 38.69], [2.35, 4.71, 38.69], [4.14, 0.73, 38.69], [0.07, 4.73, 38.69], [2.11, 2.73, 36.72], [1.96, 6.67, 36.71], [5.26, 0.74, 36.72], [5.75, 4.71, 36.72], [0.74, 0.73, 36.72], [3.47, 4.73, 36.72], [5.51, 2.73, 34.75], [5.36, 6.67, 34.74], [1.86, 0.74, 34.74], [2.35, 4.71, 34.74], [4.14, 0.73, 34.74], [0.07, 4.73, 34.74], [2.11, 2.73, 32.78], [1.96, 6.67, 32.77], [5.26, 0.74, 32.77], [5.75, 4.71, 32.77], [0.74, 0.73, 32.77], [3.47, 4.73, 32.77], [5.97, 2.68, 30.61], [5.44, 7.03, 30.49], [1.26, 0.82, 30.66], [2.27, 4.65, 30.83], [4.06, 1.04, 30.89], [0.04, 4.99, 30.87], [1.94, 2.67, 28.76], [2.69, 6.92, 29.54], [4.45, 1.2, 28.73], [5.68, 4.81, 28.94], [0.77, 0.51, 28.54], [3.44, 4.56, 28.9], [6.29, 2.69, 27.4], [4.96, 6.76, 27.17], [2.51, 0.34, 27.21], [2.29, 5.48, 27.29], [4.44, 1.26, 26.53], [0.04, 5.03, 27.05]], "largest_force_eV_per_A": 0.019}, "notes_on_the_results": {"warnings": ["LaNbO₄'s bare levels, and so the dipole, are those of its partly filled plane, and may be far from a real surface's. So may the line-up, where the crystals hardly bond."]}, "run_times": ["structure search with the learned potential PET-MAD and D3 (144 atoms): 332 s on 16 vCPUs (Intel Xeon).", "r²SCAN+rVV10 potentials and edges of a bulk crystal in our DFT code, 2 runs (6 to 12 atoms): 7 to 9 s each on 16 vCPUs (AMD EPYC).", "HSE06 band edges of a bulk crystal in our DFT code, 2 runs (6 to 12 atoms): 13 to 18 s each on 16 vCPUs (AMD EPYC, Intel Xeon).", "r²SCAN+rVV10 relaxation of a slab in our DFT code, 3 runs (72 to 144 atoms): 125 to 1,514 s each on 16 vCPUs (Intel Xeon).", "r²SCAN+rVV10 single point of a slab in our DFT code, 3 runs (72 to 144 atoms): 43 to 795 s each on 16 vCPUs (Intel Xeon)."]}